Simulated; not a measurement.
{"material": "amorphous Si₅₆Mg₂₅Al₁₀La₉ oxide", "family": "silicate, aluminate and oxynitride glasses", "design": {"Al": 10, "Mg": 25, "Sr": 0, "La": 9, "Y": 0, "Sc": 0, "Ta": 0, "Ti": 0, "nitrogen": 0}, "nominal_atomic_percent": {"Si": 21.09, "Mg": 9.42, "Al": 3.77, "La": 3.39, "O": 62.34}, "method": "One small cell of this glass, which a learned potential quenched from the melt. r²SCAN in the DFT code relaxed the atoms without spin, in a cell whose volume the potential had set, and HSE06 was run on the result. A gap lies between a cell's highest filled and lowest empty levels at Γ, so tail and defect states count. The formation energy is from the elements' crystals and O₂ and N₂ molecules, with no correction. The quench is many orders of magnitude faster than any real melt's, and the glass has no hydrogen or pores, so a deposited film may be denser or lighter. This composition may crystallise or unmix when it is really melted.", "check_against_measurements": "None of these values has been checked against measurements.", "atoms_in_the_cell": {"Al": 4, "La": 2, "Mg": 7, "O": 50, "Si": 17}, "shows_crystalline_order": false, "formation_energy_ev_per_atom": -2.999, "r2scan_gap_ev": 4.544, "hse06_gap_ev": 5.645, "relaxation": {"converged": true, "steps": 9, "energy_change_ev": -0.09, "largest_force_left_ev_per_angstrom": 0.027}, "structure_from_the_learned_potential": {"cubic_cell_side_angstrom": 10.251, "positions_angstrom": {"Al": [[9.234, 3.888, 9.492], [6.551, 2.94, 1.132], [6.659, 3.887, 8.479], [7.277, 7.625, 2.529]], "La": [[9.912, 9.736, 9.805], [3.052, 8.421, 0.304]], "Mg": [[8.884, 4.503, 2.312], [6.393, 0.128, 0.579], [1.114, 2.486, 0.803], [6.189, 7.28, 5.49], [8.075, 6.587, 7.918], [1.52, 2.567, 7.87], [9.506, 4.706, 6.241]], "O": [[3.741, 4.892, 6.588], [5.629, 5.474, 4.642], [1.729, 0.059, 3.765], [7.594, 3.572, 10.114], [8.859, 1.161, 4.057], [8.892, 7.465, 9.437], [5.398, 0.692, 4.172], [2.012, 5.577, 4.888], [4.996, 3.067, 5.16], [9.372, 10.243, 1.654], [2.097, 9.069, 6.03], [5.91, 6.609, 2.275], [0.151, 2.579, 9.324], [7.702, 0.281, 9.24], [7.326, 1.538, 1.833], [9.527, 9.156, 5.314], [6.602, 2.292, 7.854], [6.452, 7.587, 7.478], [5.378, 8.973, 9.761], [5.099, 2.022, 0.595], [1.118, 4.235, 6.92], [8.537, 4.592, 8.032], [8.332, 0.757, 6.681], [9.709, 2.662, 1.981], [3.392, 1.965, 3.205], [2.85, 3.637, 0.706], [0.565, 1.03, 5.953], [4.101, 4.709, 2.698], [0.214, 7.166, 3.928], [1.971, 0.717, 1.169], [9.861, 5.146, 0.328], [3.133, 2.243, 8.846], [7.78, 7.541, 4.232], [1.49, 5.164, 2.425], [0.665, 7.757, 0.674], [6.488, 9.225, 2.335], [6.29, 4.777, 6.96], [5.034, 8.363, 4.465], [3.163, 1.241, 5.68], [3.919, 9.728, 2.389], [9.778, 4.69, 4.164], [1.668, 9.061, 8.63], [1.943, 6.736, 7.278], [9.131, 6.665, 6.239], [5.89, 10.09, 7.374], [3.952, 8.261, 7.788], [8.605, 6.769, 1.762], [3.218, 6.302, 0.739], [6.711, 4.134, 2.473], [5.112, 4.107, 9.432]], "Si": [[0.81, 5.643, 3.832], [4.067, 2.964, 9.911], [4.276, 1.769, 4.588], [2.921, 5.023, 1.628], [1.901, 0.256, 5.363], [9.258, 7.615, 4.932], [8.853, 1.314, 2.4], [7.132, 0.816, 7.8], [2.707, 0.608, 2.581], [5.252, 9.499, 3.411], [5.585, 5.233, 2.987], [2.208, 5.353, 6.469], [5.142, 4.489, 5.901], [2.382, 8.295, 7.4], [9.636, 6.783, 0.473], [9.309, 0.484, 5.446], [5.486, 8.711, 8.153]]}}, "structure_relaxed_by_dft": {"cubic_cell_side_angstrom": 10.251, "positions_angstrom": {"Al": [[9.208, 3.884, 9.51], [6.538, 2.938, 1.157], [6.636, 3.891, 8.481], [7.276, 7.625, 2.533]], "La": [[9.92, 9.725, 9.833], [3.086, 8.382, 0.286]], "Mg": [[8.883, 4.526, 2.309], [6.42, 0.115, 0.572], [1.094, 2.524, 0.833], [6.172, 7.294, 5.488], [8.126, 6.634, 7.919], [1.532, 2.635, 7.94], [9.499, 4.71, 6.245]], "O": [[3.725, 4.862, 6.602], [5.585, 5.48, 4.646], [1.718, 0.041, 3.748], [7.564, 3.574, 10.123], [8.861, 1.179, 4.072], [8.89, 7.47, 9.476], [5.405, 0.694, 4.133], [2.018, 5.61, 4.886], [4.977, 3.05, 5.151], [9.35, 10.236, 1.681], [2.115, 9.048, 6.005], [5.895, 6.621, 2.302], [0.149, 2.595, 9.342], [7.732, 0.297, 9.255], [7.315, 1.534, 1.848], [9.505, 9.147, 5.316], [6.601, 2.29, 7.859], [6.47, 7.574, 7.465], [5.42, 8.948, 9.754], [5.093, 2.05, 0.577], [1.109, 4.257, 6.927], [8.527, 4.619, 8.049], [8.37, 0.78, 6.71], [9.682, 2.667, 1.994], [3.368, 1.945, 3.191], [2.827, 3.642, 0.683], [0.58, 1.011, 5.945], [4.111, 4.68, 2.665], [0.212, 7.173, 3.906], [1.936, 0.739, 1.163], [9.839, 5.133, 0.362], [3.153, 2.23, 8.827], [7.772, 7.532, 4.241], [1.495, 5.168, 2.42], [0.676, 7.736, 0.708], [6.468, 9.215, 2.324], [6.283, 4.752, 6.937], [5.015, 8.379, 4.471], [3.178, 1.201, 5.659], [3.9, 9.714, 2.365], [9.789, 4.705, 4.163], [1.679, 9.042, 8.626], [1.959, 6.742, 7.283], [9.163, 6.665, 6.233], [5.938, 10.081, 7.374], [3.98, 8.269, 7.772], [8.599, 6.751, 1.778], [3.243, 6.279, 0.727], [6.718, 4.148, 2.485], [5.082, 4.14, 9.395]], "Si": [[0.815, 5.655, 3.826], [4.068, 2.98, 9.881], [4.267, 1.753, 4.562], [2.923, 5.012, 1.611], [1.906, 0.236, 5.341], [9.26, 7.604, 4.919], [8.842, 1.316, 2.412], [7.152, 0.823, 7.82], [2.687, 0.595, 2.557], [5.235, 9.491, 3.395], [5.584, 5.237, 2.988], [2.202, 5.363, 6.466], [5.125, 4.473, 5.897], [2.404, 8.301, 7.396], [9.644, 6.775, 0.498], [9.315, 0.483, 5.453], [5.519, 8.71, 8.147]]}}, "run_times": ["a learned potential's quench at 7 K/ps in LAMMPS, 4 melts to a run, 4 runs (398 to 401 atoms): 4,650 to 4,808 s each on 4 vCPUs (AMD EPYC).", "a learned potential's quench of 6 small cells in LAMMPS (80 atoms): 355 s on 4 vCPUs (AMD EPYC).", "r²SCAN relaxation, 6 runs (80 to 82 atoms): 48 to 117 s each on 16 vCPUs (Intel Xeon).", "r²SCAN single point, 6 runs (80 to 82 atoms): 7 to 21 s each on 16 vCPUs (AMD EPYC, Intel Xeon).", "HSE06 single point, 6 runs (80 to 82 atoms): 11 to 25 s each on 16 vCPUs (AMD EPYC, Intel Xeon)."]}